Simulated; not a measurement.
{"formula": "Ca3Al2Sn3", "space_group": "Pnma", "property": "plasma frequency and Fermi velocity", "method": {"name": "r²SCAN", "program": "The DFT code and BoltzTraP2 26.3.1", "known_error": "In our tests on 28 metals, its plasma frequencies missed the measured ones by 13% in the median and were mostly too high, most of all in the magnets Fe and FeSn, at 1.7 and 2.6 times the measured."}, "notes": ["BoltzTraP2 interpolated the bands from 5742 irreducible k-points. The sums over the Fermi surface are at 300 K, without spin–orbit coupling. The plasma frequency is Drude's, unscreened. All electrons are taken to have one mean free path λ, which isn't calculated. Correlations that make electrons heavier are left out."], "caution": "Some of these results are doubtful; see the notes after them.", "values": {"plasma_frequency_eV": 0.98, "rms_fermi_velocity_1e5_m_per_s": 4.12, "resistivity_times_mean_free_path_1e-16_ohm_m2": 222, "lowest_plasma_frequency_eV": 0.6, "highest_plasma_frequency_eV": 1.22, "resistivity_times_mean_free_path_along_best_axis_1e-16_ohm_m2": 152, "resistivity_times_mean_free_path_along_worst_axis_1e-16_ohm_m2": 463}, "structure": {"cell": {"a": 11.992, "b": 4.614, "c": 15.549}, "sites": [["Ca", "4c", 0.1068, 0.25, 0.0665], ["Ca", "4c", 0.3742, 0.25, 0.2044], ["Ca", "4c", 0.3958, 0.25, 0.9355], ["Al", "4c", 0.3173, 0.25, 0.4132], ["Al", "4c", 0.3498, 0.25, 0.7032], ["Sn", "4c", 0.071, 0.25, 0.8591], ["Sn", "4c", 0.1376, 0.25, 0.2976], ["Sn", "4c", 0.1917, 0.25, 0.5652]], "relaxed_in": "r²SCAN", "starting_structure": "a guess, made by putting other elements into another crystal's structure, and relaxing or resizing it with learned potentials"}, "ground_state": {"method": "r²SCAN", "program": "dft", "energy_above_hull_meV_per_atom": 0, "magnetic_order": "none"}, "notes_on_the_results": {"notes": ["The plasma frequency is 1.22 eV along b, 1.02 along c and 0.60 along a, with a root mean square of 0.98. On their own k-mesh, these sums have 0.058 states per eV and atom at the Fermi level.", "The resistivity times λ is 152 × 10⁻¹⁶ Ω m² along b, 210 along c and 463 along a, with a harmonic mean of 222.", "In this method it has few carriers, whose number rests on a slight overlap of the bands, so these figures are only rough."]}, "run_times": {"this_property": ["r²SCAN single point with band energies, 19 runs (32 atoms, 60 k-points): from 21 s (bands at 27 k-points) to 7.2 min (bands at 957 k-points) on 16 vCPUs, summing to 44 min.", "BoltzTraP2, band interpolation and Boltzmann transport, 6 runs (32 atoms): from 2 s (9 bands, 132 irreducible k-points) to 32 s (10 bands, 2,136 irreducible k-points) on 4 vCPUs (AMD EPYC), summing to 51 s.", "BoltzTraP2, band interpolation and Boltzmann transport (32 atoms, 10 bands, 5,742 irreducible k-points): 97 s on 32 vCPUs (AMD EPYC).", "Together these used 13 vCPU-hours."]}}